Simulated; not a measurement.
{"formula": "CsCeScS5", "space_group": "Cmcm", "property": "effective masses", "method": {"name": "r²SCAN+rVV10 without spin–orbit coupling or phonons, as the bare bands' conductivity masses, averaged over each edge's carriers at 300 K", "program": "The DFT code and BoltzTraP2 26.3.1"}, "notes": ["A carrier's mass is the harmonic mean over directions.", "The distance to the next band is the least at one k-point, among the states within 0.1 eV of the edge.", "Values are capped at 50 mₑ. A heavier mass is only rough, and the interpolation's noise can make it far too light.", "Coordinates of k are in the reciprocal axes of the conventional cell.", "The remaining notes are on the crystal's structure and ground state.", "r²SCAN leaves the 4f electron of trivalent Ce at the Fermi level, which can make an insulator a metal. A partly filled 4f shell has several states in r²SCAN, and a calculation can end in one that is up to 0.1 eV per atom above the lowest."], "caution": "Some of these results are doubtful; see the notes after them.", "values": {"electron_mass_mₑ": 21, "electron_masses_by_direction_mₑ": {"along a": 7.0, "along c": "over 50", "along b": "over 50"}, "electron_density_of_states_mass_mₑ": 21, "effective_density_of_conduction_states_at_300_K_per_cm3": 2.5e+21, "conduction_bottom_at": "zone-boundary point k = (0.5, 0.5, 0)", "distance_to_the_next_conduction_band_eV": 0.0, "hole_mass_mₑ": 1.5, "hole_masses_by_direction_mₑ": {"along c": 0.78, "along a": 2.2, "along b": 3.8}, "hole_density_of_states_mass_mₑ": 2.3, "effective_density_of_valence_states_at_300_K_per_cm3": 8.7e+19, "valence_top_at": "near k = (0.08, 0, 0)", "distance_to_the_next_valence_band_eV": 0.25}, "structure": {"cell": {"a": 3.915, "b": 20.913, "c": 10.09}, "sites": [["Cs", "4c", 0, 0.1617, 0.25], ["Ce", "4c", 0, 0.3841, 0.25], ["Sc", "4a", 0, 0, 0], ["S", "4c", 0, 0.9789, 0.25], ["S", "8f", 0, 0.2, 0.647], ["S", "8f", 0, 0.4182, 0.5154]], "relaxed_in": "r²SCAN+rVV10", "starting_structure": "a guess, made by putting other elements into another crystal's structure, and relaxing or resizing it with learned potentials"}, "ground_state": {"method": "r²SCAN+rVV10", "program": "dft", "energy_above_hull_meV_per_atom": 0, "magnetic_order": "none"}, "notes_on_the_results": {"notes": ["Electrons, whose edge lies at the zone-boundary point k = (0.5, 0.5, 0): 6.96 mₑ along a, 2700 along c and 4000 along b, with a harmonic mean of 20.8. Their density-of-states mass, with all bands and valleys, is 21.4 mₑ. Two bands meet at the edge, to within 5 meV.", "The gap of these bands, 0.72 eV, is well under HSE06's with spin–orbit coupling, 1.57, so their edges may be other states than the real ones, or have other shapes.", "The conduction band may be cerium's 4f, which r²SCAN misplaces.", "The remaining notes are on the crystal's structure and ground state.", "At its size, the gap in r²SCAN+rVV10 is typically 20 to 40% too narrow, by our tests, and can be under half the real one.", "Its Ce comes out tetravalent, with no moment, which is doubtful in a compound without N, O, F or Cl: in our tests Ce was trivalent in all 30 such compounds that had a gap and a measured structure, though most of their formulas ask for that. So the real crystal, if it exists, may have moments on Ce, and then a narrower gap or none, whatever the method's usual error."], "on_the_method": {"known_error": "We have no test on bands as narrow as its electrons', whose masses depend strongly on the functional, and whose real carriers often hop as small polarons."}}, "run_times": {"this_property": ["r²SCAN+rVV10 single point with band energies, 5 runs (16 atoms, 81 k-points): from 6 s (bands at 40 k-points) to 59 s (bands at 320 k-points) on 16 vCPUs, summing to 2.0 min.", "BoltzTraP2, band interpolation and Boltzmann transport (16 atoms, 16 bands, 380 irreducible k-points): 5 s on 4 vCPUs (Intel Xeon).", "Together these used 33 vCPU-minutes."]}}